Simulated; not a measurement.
{"series": "P at the Σ9 (221)[1-10] symmetric tilt boundary of fcc metals", "what_changes": "the host", "about": "These values are gathered from the members' own records, and the series may have further members that aren't given here. A pair of members is compared in the methods that have both. The methods disagree on it if two put it in opposite orders, each by more than any stated margin, and it's otherwise too close to tell if one is within that margin. Signs are counted likewise. A percentage is null where the mean size is within the margin. Agreement between methods doesn't show that they're right.", "quantities": [{"quantity": "segregation energy, in eV: the guest's lowest form at the boundary less its lowest in the bulk, so negative where it's bound", "methods_and_checks": ["r²SCAN relaxations, from a learned potential's search, with the other methods as single points on those structures, scaled to their own lattices. They're at 0 K, with one guest in a small periodic cell. In our tests on 14 cases in metals, twice the area moved the lowest segregation energy by 0.04 eV on average (6% of the mean size, and at most 0.20 eV), and the change in the work of separation by 0.05 eV on average (5% of the mean size, and at most 0.39 eV). Harder searches on other potentials found a form over 0.05 eV lower, in the bulk or at the boundary, in none of 40 random cases, and on the faces in 1 of 40. This sort missed its lab check, of segregation energies in metals. Differences between guests' enthalpies in one metal were off by 0.43 eV, or 139% of their measured size. The median of three of our higher-energy boundaries stood for a polycrystal. Ours is the lowest site's energy at 0 K, while a measurement is made hot, and averages over many sites."], "members": [{"member": "Cu", "r²SCAN": -0.61, "PBEsol": -0.58, "RPBE": -0.51}, {"member": "Rh", "r²SCAN": -1.75, "PBEsol": -1.65, "RPBE": -1.67}, {"member": "Ir", "r²SCAN": -2.12, "PBEsol": -2.01, "RPBE": -1.92}], "agreement": {"margin": 0.05, "all methods": {"on_each_member's_sign": {"agree": 3, "disagree": 0}, "on_each_pair's_order": {"agree": 3, "disagree": 0}}, "PBEsol against r²SCAN": {"on_each_member's_sign": {"agree": 3, "disagree": 0}, "on_each_pair's_order": {"agree": 3, "disagree": 0}, "mean_difference": 0.08, "mean_absolute_difference_as_percent_of_the_mean_size": 5.4, "mean_absolute_difference_in_changes_between_members_as_percent_of_their_mean_size": 5.3}, "RPBE against r²SCAN": {"on_each_member's_sign": {"agree": 3, "disagree": 0}, "on_each_pair's_order": {"agree": 3, "disagree": 0}, "mean_difference": 0.127, "mean_absolute_difference_as_percent_of_the_mean_size": 8.5, "mean_absolute_difference_in_changes_between_members_as_percent_of_their_mean_size": 7.9}}}, {"quantity": "change in the ideal work of separation, in eV for each guest, when the boundary is parted into two free faces, with the guest in its lowest form on or just under either face", "methods_and_checks": ["r²SCAN relaxations, from a learned potential's search, with the other methods as single points on those structures, scaled to their own lattices. They're at 0 K, with one guest in a small periodic cell. In our tests on 14 cases in metals, twice the area moved the lowest segregation energy by 0.04 eV on average (6% of the mean size, and at most 0.20 eV), and the change in the work of separation by 0.05 eV on average (5% of the mean size, and at most 0.39 eV). Harder searches on other potentials found a form over 0.05 eV lower, in the bulk or at the boundary, in none of 40 random cases, and on the faces in 1 of 40. This sort passed its lab check, of the sign of a guest's effect on cohesion in metals. Most of those measurements are loose, and the size of the change is unchecked."], "members": [{"member": "Cu", "r²SCAN": -0.75, "PBEsol": -0.64, "RPBE": -0.59}, {"member": "Rh", "note": "In r²SCAN, on the faces, the cell without the guest is magnetic, which may be an artefact.", "r²SCAN": -0.47, "PBEsol": -0.53, "RPBE": -0.38}, {"member": "Ir", "r²SCAN": -1.53, "PBEsol": -1.46, "RPBE": -1.47}], "agreement": {"margin": 0.05, "all methods": {"on_each_member's_sign": {"agree": 3, "disagree": 0}, "on_each_pair's_order": {"agree": 3, "disagree": 0}}, "PBEsol against r²SCAN": {"on_each_member's_sign": {"agree": 3, "disagree": 0}, "on_each_pair's_order": {"agree": 3, "disagree": 0}, "mean_difference": 0.04, "mean_absolute_difference_as_percent_of_the_mean_size": 8.7, "mean_absolute_difference_in_changes_between_members_as_percent_of_their_mean_size": 16.0}, "RPBE against r²SCAN": {"on_each_member's_sign": {"agree": 3, "disagree": 0}, "on_each_pair's_order": {"agree": 3, "disagree": 0}, "mean_difference": 0.103, "mean_absolute_difference_as_percent_of_the_mean_size": 11.3, "mean_absolute_difference_in_changes_between_members_as_percent_of_their_mean_size": 9.4}}}]}